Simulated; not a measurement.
{"formula": "Ti4Mn3Cu", "space_group": "P4/mmm", "property": "magnetic ground state among collinear orders", "method": {"name": "r²SCAN", "program": "dft", "known_error": "On metals of V to Ni other than oxides and halides in our tests, it told rightly whether a magnet has a net moment or is an antiferromagnet in 82 of 96, made strong magnets' net moments 14% too large on average, and gave moments to 13 of 22 that have no magnetic order. Its competing phases and elements may have used any of our builds. Put on one zero, their energies agreed within 0.13 meV per atom in nine of ten, but about one magnetic run in fifty ended in another state."}, "notes": ["The moments are spins alone, and a site's is that within a sphere whose radius is about 0.4 of its atom's shortest bond.", "A label such as Ti1 counts that element's sites, in the structure's order.", "Moments that are too large can reverse the polarisation's sign, as they do in iron.", "In our tests r²SCAN made most magnetic metals' net moments too large, a few by over half. A weak moment can be several times too large, and even a large one may not be real."], "caution": "Some of these results are doubtful; see the notes after them.", "values": {"magnetic_order": "ferrimagnetic", "kind_of_order_is_decided_in_this_method": false, "net_moment_μB_per_formula_unit": 1.89, "magnetisation_T": 0.2, "site_moments_μB": {"Ti1": -0.65, "Ti2": -0.22, "Mn1": 2.87, "Mn2": 0.71}, "spin_polarisation_at_fermi_level_percent": -31, "list_of_orders": [{"order": "parallel spins on Mn1 with Ti1 opposed", "energy_meV_per_magnetic_atom": 0}, {"order": "spins opposed in none of the Mn1–Mn1 pairs at 3.01 Å and all at 12.18 Å", "energy_meV_per_magnetic_atom": 0.3}, {"order": "spins opposed in 1/4 of the Mn1–Mn1 pairs at 3.01 Å and none at 12.18 Å", "energy_meV_per_magnetic_atom": 42}, {"order": "spins opposed in half of the Mn1–Mn1 pairs at 3.01 Å and none at 12.18 Å", "energy_meV_per_magnetic_atom": 71}, {"order": "spins opposed in all of the Mn1–Mn1 pairs at 3.01 Å and all at 12.18 Å (1.4 to 3.1 μB on Mn)", "energy_meV_per_magnetic_atom": 100}]}, "structure": {"cell": {"a": 3.009, "c": 12.181}, "sites": [["Ti", "2g", 0, 0, 0.134], ["Ti", "2g", 0, 0, 0.3671], ["Mn", "1c", 0.5, 0.5, 0], ["Mn", "2h", 0.5, 0.5, 0.2538], ["Cu", "1d", 0.5, 0.5, 0.5]], "relaxed_in": "r²SCAN", "starting_structure": "a guess, made by putting other elements into another crystal's structure, and relaxing or resizing it with learned potentials"}, "ground_state": {"method": "r²SCAN", "program": "dft", "energy_above_hull_meV_per_atom": 9}, "notes_on_the_results": {"notes": ["By their coarse meshes of k-points, the list's energies can be several meV off.", "The polarisation is averaged over about 0.1 eV, and is negative since it favours the minority spin.", "The magnetic order is undecided, since the lowest states are too close to rank with confidence. One of them has opposed spins and no net moment, and the values are for another.", "This is the lowest state found from 21 collinear starts. The list's distances and energies, per Mn, are from rougher runs with fewer k-points, on the structure relaxed from parallel spins. With the two compared states relaxed and with the full k-points, the best other state whose large spins aren't parallel lies 0.2 meV per Mn higher. The list leaves out further states, from +74 up."]}}